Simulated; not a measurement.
{"formula": "RbLaP4O12", "space_group": "P2_1", "property": "Bader charges", "method": {"name": "r²SCAN, with Bader's analysis of the density", "program": "our DFT code", "known_error": "In our tests on over 100 crystals, our DFT code's and VASP's mean charges of an element differed by 0.01 e in the median, and by about 0.3 e at most, in perchlorates, where our DFT code's match a calculation with all the electrons."}, "notes": ["Sites are numbered by element in the order of the structure's list, and are given only where an element's atoms differ by 0.05 e or more.", "A Bader charge is not an oxidation state: in a salt it's usually smaller, and in an alloy it also counts how the atoms share the space.", "Our own script averages the atoms' charges, and gives any maximum of the density on a bond between two like atoms of a non-metal or metalloid to those atoms.", "The remaining notes are on the crystal's structure and ground state.", "The gap in r²SCAN is typically 20 to 30% too narrow, by our tests."], "structure": {"cell": {"a": 7.395, "b": 8.552, "c": 8.199, "beta": 92.04}, "sites": [["Rb", "2a", 0.225, -0.0021, 0.2817], ["La", "2a", 0.2663, 0.7085, 0.7575], ["P", "2a", 0.0652, 0.0857, 0.8999], ["P", "2a", 0.1247, 0.4578, 0.3913], ["P", "2a", 0.3946, 0.2859, 0.8965], ["P", "2a", 0.4991, 0.5641, 0.3748], ["O", "2a", 0.0401, 0.305, 0.3482], ["O", "2a", 0.0441, 0.5918, 0.2719], ["O", "2a", 0.0621, 0.6191, 0.9675], ["O", "2a", 0.1163, 0.5167, 0.5615], ["O", "2a", 0.1803, 0.9443, 0.9234], ["O", "2a", 0.1874, 0.2371, 0.8703], ["O", "2a", 0.3303, 0.4514, 0.3378], ["O", "2a", 0.3352, 0.9649, 0.6199], ["O", "2a", 0.4101, 0.4457, 0.827], ["O", "2a", 0.4575, 0.2556, 0.0682], ["O", "2a", 0.4669, 0.6638, 0.5201], ["O", "2a", 0.491, 0.6679, 0.2128]], "relaxed_in": "r²SCAN", "starting_structure": "a guess, made by putting other elements into another crystal's structure, and relaxing or resizing it with learned potentials"}, "values": {"mean_charges_e": {"Rb": 0.9, "La": 2.39, "P": 3.88, "O": -1.57}, "charges_of_unlike_sites_e": {"O1": -1.54, "O2": -1.61, "O3": -1.55, "O4": -1.55, "O5": -1.54, "O6": -1.61, "O7": -1.6, "O8": -1.55, "O9": -1.55, "O10": -1.54, "O11": -1.55, "O12": -1.62}, "mean_basin_volumes_Å3": {"Rb": 26.3, "La": 18.1, "P": 2.9, "O": 16.8}}, "ground_state": {"method": "r²SCAN", "program": "our DFT code", "energy_above_hull_meV_per_atom": 0, "magnetic_order": "none"}, "run_times": {"this_property": ["Our DFT code, r²SCAN single point with Bader charges (36 atoms, 90 k-points): 59 s on 16 vCPUs (Intel Xeon)."]}}